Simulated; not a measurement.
{"material": "F-43m GaP(110) on P4₂/mnm MgF₂(100)", "family": "junctions of semiconductors and insulators", "design": {"substrate": "MgF2", "film": "GaP", "fit": 1}, "method": "One abrupt interface between two stoichiometric slabs in vacuum, at 0 K, with the film strained to the substrate. Indices are on the axes of each space group's standard setting. Each crystal was relaxed beforehand in r²SCAN+rVV10 in VASP. The learned potential PET-MAD ranked its faces and endings, and with D3 chose the arrangement, and but for magnetic metals and some other magnets set the film's thinning and inner displacements and each slab's far face, which DFT holds as they are. r²SCAN+rVV10 in our DFT code (PAW, 480 eV, dipole correction) relaxed up to 6 Å on each side of the interface, and the same atoms of each slab alone, for up to three pairs of endings. The values are those of the pair with the highest work of separation less the cost of its two cuts, which is the potential's less what the bare slabs gain in DFT. Band edges are those of the unstrained bulk crystals in HSE06, plus any spin–orbit shift from r²SCAN in VASP, lined up by the atoms' potentials in each slab's middle, and followed to the interface along any field there.", "check_against_measurements": {"summary": "The valence offsets were compared with published measurements on 103 pairs, whatever face was measured, and the conduction offsets on 40, many of them derived from measured gaps. They were 0.91 and 0.93 eV off (root mean square). Half of the valence offsets were within 0.38 eV, but 19 missed by over 1 eV, and the worst by 3.9 eV. Sorted afterwards, those with a face that is said to be made neutral by a partly filled plane, or with a warning of a field, did no better than predicting no change, and those with a gap of over 6 eV were about 1.2 eV off. The work and the dipole are unchecked. About a fifth of the library was added after this comparison: most of its magnets, ordered alloys and semimetals, every crystal of over 24 atoms, and those with Pr, Nd or a noble gas.", "properties": {"valence offset": {"bar": "missed, with a mean error in a change of 0.92 eV, against a bar of 0.35 and 1.76 for predicting no change", "least_change_taken_as_resolved": "0.95 eV"}, "conduction offset": {"bar": "missed, with a mean error in a change of 0.70 eV, against a bar of 0.35 and 1.42 for predicting no change", "least_change_taken_as_resolved": "0.95 eV"}}}, "known_limit": "Our DFT code often warns that a k-mesh, which is shifted off Γ, lacks the crystal's symmetry. For 107 bulk crystals with that warning, the HSE06 gaps were within 0.1 eV of VASP's. Its effect on the slabs is untested.", "warnings": ["Nothing tests how far the two crystals would react in time, or whether this interface could be grown. Other faces, endings or oxygen contents can give very different values."], "caution": "Some of these results are doubtful; see the notes after them.", "substrate": {"formula": "MgF2", "space_group": "P4_2/mnm", "lattice_lengths_A": [4.586, 4.586, 3.027], "face": "(100)", "cells_in_the_ending": 1, "outer_planes_before_relaxing": "F, Mg at 0.9 Å, F at 1.8 Å, F at 2.3 Å", "on_the_relaxed_bare_face": "each element's outermost atom lies at a depth of 0.0 Å for F and 1.0 Å for Mg", "hse06_gap_eV": 9.63, "r2scan_rvv10_gap_without_spin_orbit_coupling_eV": 8.14, "spin_orbit_coupling_included": false, "bare_ionisation_energy_eV": 11.62, "bare_electron_affinity_eV": 1.98}, "film": {"formula": "GaP", "space_group": "F-43m", "lattice_lengths_A": [5.434, 5.434, 5.434], "face": "(110)", "cells_in_the_ending": 1, "outer_planes_before_relaxing": "GaP, GaP at 1.9 Å", "on_the_relaxed_bare_face": "each element's outermost atom lies at a depth of 0.0 Å for P and 0.6 Å for Ga", "note": "The lattice lengths are the unstrained crystal's, and the bare levels the strained film's.", "hse06_gap_eV": 2.21, "r2scan_rvv10_gap_without_spin_orbit_coupling_eV": 1.79, "spin_orbit_coupling_included": true, "bare_ionisation_energy_eV": 5.74, "bare_electron_affinity_eV": 3.53}, "fit": "2 cells of GaP(110) on 3 of MgF₂(100), with [001] along [01-1], in 41.6 Å² and 112 atoms; the film is strained by +3.4% and −3.5% in the plane and +0.0% along its normal", "values": {"valence_offset_eV": 5.59, "conduction_offset_eV": -1.83, "work_of_separation_J_per_m2": 0.3, "shortest_distance_across_A": 2.05, "interface_dipole_eV": -0.29, "alignment": "straddling (type I), with the lower conduction edge in GaP and the higher valence edge in GaP"}, "standard_errors": {}, "definitions": {"valence_offset_eV": "The film's valence edge less the substrate's.", "conduction_offset_eV": "The film's conduction edge less the substrate's.", "work_of_separation_J_per_m2": "The energy to part the interface into two relaxed slabs, with the film still strained.", "shortest_distance_across_A": "The shortest distance between an atom of the substrate and one of the film.", "interface_dipole_eV": "How far joining raises the film's levels against the substrate's, from where a common vacuum level puts them."}, "search": ["the learned potential PET-MAD, with D3's dispersion, relaxed 32 placings, and has a work of separation of 0.26 J/m² for this one", "MgF₂ ends, before relaxing and in one cell of its face, in F, Mg at 0.9 Å, F at 1.8 Å, F at 2.3 Å", "GaP ends, before relaxing and in one cell of its face, in GaP, GaP at 1.9 Å"], "other_endings": [], "bonding": "shortest distance across 2.05 Å (Ga–F, the film's atom first); contacts within 1.17 times their covalent radii and 0.7 Å of both atoms' shortest: Ga–F 2.4 per nm² at 2.05 Å, P–Mg 2.4 per nm² at 2.78 Å", "structure": {"cell_A": [[3.027, 4.586, 0.0], [-6.053, 4.586, 0.0], [0.0, 0.0, 50.4]], "symbols": "F Mg F F Mg F F Mg F F Mg F F Mg F F Mg F F Mg F F Mg F F Mg F F Mg F F Mg F F Mg F F Mg F F Mg F F Mg F F Mg F F Mg F F Mg F F Mg F F Mg F F Mg F F Mg F F Mg F F Mg F Ga P Ga P Ga P Ga P Ga P Ga P Ga P Ga P Ga P Ga P Ga P Ga P Ga P Ga P Ga P Ga P Ga P Ga P Ga P Ga P", "substrate_atoms": 72, "positions_from_the_learned_potential_A": [[-3.03, 6.22, 6.56], [-1.51, 6.82, 7.54], [-3.03, 7.89, 8.39], [-1.51, 5.54, 9.0], [-3.03, 4.59, 9.88], [-4.54, 3.66, 10.77], [-3.03, 5.96, 11.29], [-1.51, 6.88, 12.19], [-3.03, 7.78, 13.09], [-1.51, 5.49, 13.58], [-3.03, 4.59, 14.48], [-4.54, 3.68, 15.39], [-3.03, 5.97, 15.87], [-1.51, 6.88, 16.77], [-3.03, 7.78, 17.68], [-1.51, 5.49, 18.16], [-3.03, 4.59, 19.07], [-4.52, 3.67, 19.99], [-2.99, 5.96, 20.47], [-1.47, 6.85, 21.38], [-2.97, 7.74, 22.22], [-1.44, 5.54, 22.95], [-3.06, 4.78, 23.67], [-4.68, 5.14, 24.84], [-0.0, 1.64, 6.56], [-4.54, 6.82, 7.54], [-0.0, 3.31, 8.39], [-4.54, 5.54, 9.0], [-0.0, 0.0, 9.88], [1.51, 3.66, 10.77], [0.0, 1.37, 11.29], [1.51, 2.29, 12.19], [-0.0, 3.2, 13.09], [-4.54, 5.49, 13.58], [0.0, 0.0, 14.48], [1.51, 3.68, 15.39], [0.0, 1.39, 15.87], [1.51, 2.29, 16.77], [-0.0, 3.2, 17.68], [-4.54, 5.49, 18.16], [0.0, 0.0, 19.07], [1.51, 3.69, 19.99], [-0.05, 1.39, 20.47], [1.49, 2.3, 21.33], [-0.06, 3.2, 22.31], [-4.57, 5.37, 22.54], [2.97, 4.53, 23.55], [1.63, 3.32, 24.23], [-0.0, 6.22, 6.56], [-1.51, 2.24, 7.54], [-3.03, 3.31, 8.39], [1.51, 5.54, 9.0], [-0.0, 4.59, 9.88], [-1.51, 3.66, 10.77], [0.0, 5.96, 11.29], [-1.51, 2.29, 12.19], [-3.03, 3.2, 13.09], [1.51, 5.49, 13.58], [-0.0, 4.59, 14.48], [-1.51, 3.68, 15.39], [0.0, 5.97, 15.87], [-1.51, 2.29, 16.77], [-3.03, 3.2, 17.68], [1.51, 5.49, 18.16], [-0.0, 4.59, 19.07], [-1.52, 3.68, 20.01], [0.01, 5.96, 20.51], [-1.54, 2.31, 21.41], [-3.05, 3.23, 22.4], [1.46, 5.55, 22.9], [0.04, 4.39, 23.89], [-1.76, 3.83, 24.86], [0.42, 3.69, 43.23], [-4.8, 6.2, 43.84], [-5.42, 5.16, 41.79], [1.35, 5.18, 41.71], [0.64, 4.0, 39.78], [-4.71, 6.3, 39.82], [-5.41, 5.16, 37.88], [1.36, 5.18, 37.88], [0.64, 4.01, 35.96], [-4.7, 6.32, 35.96], [-5.41, 5.16, 34.04], [1.36, 5.18, 34.04], [0.64, 4.01, 32.12], [-4.7, 6.32, 32.12], [-5.41, 5.17, 30.2], [1.35, 5.15, 30.18], [0.63, 4.03, 28.19], [-4.69, 6.32, 28.26], [-5.53, 4.82, 26.67], [1.29, 5.23, 26.25], [-2.6, 5.99, 43.23], [-1.77, 3.91, 43.84], [-2.39, 2.87, 41.79], [-1.68, 7.47, 41.71], [-2.39, 6.29, 39.78], [-1.68, 4.01, 39.82], [-2.38, 2.87, 37.88], [-1.67, 7.47, 37.88], [-2.38, 6.31, 35.96], [-1.67, 4.03, 35.96], [-2.38, 2.87, 34.04], [-1.67, 7.47, 34.04], [-2.38, 6.31, 32.12], [-1.67, 4.03, 32.12], [-2.39, 2.83, 30.23], [-1.68, 7.48, 30.2], [-2.37, 6.28, 28.28], [-1.67, 4.04, 28.35], [-2.52, 2.78, 26.62], [-1.77, 7.24, 26.25]], "relaxed_positions_A": [[-3.03, 6.22, 6.56], [-1.51, 6.82, 7.54], [-3.03, 7.89, 8.39], [-1.51, 5.54, 9.0], [-3.03, 4.59, 9.88], [-4.54, 3.66, 10.77], [-3.03, 5.96, 11.29], [-1.51, 6.88, 12.19], [-3.03, 7.78, 13.09], [-1.51, 5.49, 13.58], [-3.03, 4.59, 14.48], [-4.54, 3.68, 15.39], [-3.03, 5.97, 15.87], [-1.51, 6.88, 16.77], [-3.03, 7.78, 17.68], [-1.51, 5.49, 18.16], [-3.03, 4.59, 19.07], [-4.53, 3.66, 19.97], [-3.0, 5.97, 20.46], [-1.48, 6.85, 21.38], [-2.97, 7.76, 22.2], [-1.44, 5.54, 22.93], [-3.06, 4.76, 23.68], [-4.66, 5.13, 24.84], [-0.0, 1.64, 6.56], [-4.54, 6.82, 7.54], [-0.0, 3.31, 8.39], [-4.54, 5.54, 9.0], [-0.0, 0.0, 9.88], [1.51, 3.66, 10.77], [0.0, 1.37, 11.29], [1.51, 2.29, 12.19], [0.0, 3.2, 13.09], [-4.54, 5.49, 13.58], [0.0, 0.0, 14.48], [1.51, 3.68, 15.39], [0.0, 1.39, 15.87], [1.51, 2.29, 16.77], [0.0, 3.2, 17.68], [-4.54, 5.49, 18.16], [0.0, 0.0, 19.07], [1.51, 3.68, 19.97], [-0.05, 1.4, 20.46], [1.49, 2.31, 21.36], [-0.07, 3.22, 22.28], [-4.57, 5.37, 22.53], [2.97, 4.53, 23.58], [1.61, 3.29, 24.19], [-0.0, 6.22, 6.56], [-1.51, 2.24, 7.54], [-3.03, 3.31, 8.39], [1.51, 5.54, 9.0], [-0.0, 4.59, 9.88], [-1.51, 3.66, 10.77], [0.0, 5.96, 11.29], [-1.51, 2.29, 12.19], [-3.03, 3.2, 13.09], [1.51, 5.49, 13.58], [0.0, 4.59, 14.48], [-1.51, 3.68, 15.39], [0.0, 5.97, 15.87], [-1.51, 2.29, 16.77], [-3.03, 3.2, 17.68], [1.51, 5.49, 18.16], [0.0, 4.59, 19.07], [-1.52, 3.68, 19.99], [0.01, 5.96, 20.5], [-1.54, 2.3, 21.42], [-3.05, 3.23, 22.38], [1.47, 5.55, 22.9], [0.03, 4.39, 23.91], [-1.74, 3.83, 24.83], [0.44, 3.68, 43.25], [-4.78, 6.19, 43.86], [-5.4, 5.15, 41.81], [1.36, 5.17, 41.72], [0.66, 3.99, 39.79], [-4.69, 6.29, 39.83], [-5.39, 5.15, 37.9], [1.37, 5.16, 37.9], [0.66, 4.0, 35.98], [-4.68, 6.31, 35.98], [-5.39, 5.15, 34.05], [1.37, 5.16, 34.05], [0.66, 4.0, 32.13], [-4.68, 6.31, 32.13], [-5.39, 5.16, 30.21], [1.37, 5.14, 30.18], [0.66, 4.03, 28.2], [-4.68, 6.32, 28.27], [-5.51, 4.83, 26.68], [1.3, 5.22, 26.24], [-2.59, 5.97, 43.25], [-1.76, 3.9, 43.86], [-2.37, 2.86, 41.81], [-1.66, 7.46, 41.72], [-2.37, 6.28, 39.79], [-1.67, 4.0, 39.83], [-2.37, 2.85, 37.9], [-1.65, 7.46, 37.9], [-2.37, 6.29, 35.98], [-1.65, 4.02, 35.98], [-2.37, 2.85, 34.05], [-1.65, 7.46, 34.05], [-2.37, 6.29, 32.13], [-1.65, 4.02, 32.13], [-2.37, 2.82, 30.24], [-1.66, 7.47, 30.21], [-2.35, 6.28, 28.28], [-1.65, 4.04, 28.35], [-2.51, 2.77, 26.63], [-1.76, 7.24, 26.24]], "largest_force_eV_per_A": 0.064}, "notes_on_the_results": {"warnings": ["The joined cell has rearranged, moving an atom of F in MgF₂ by 1.5 Å, and another search could end elsewhere."]}, "run_times": ["structure search with the learned potential PET-MAD and D3 (112 atoms): 162 s on 16 vCPUs (Intel Xeon).", "r²SCAN+rVV10 potentials and edges of a bulk crystal in our DFT code, 2 runs (2 to 6 atoms): 3 s each on 16 vCPUs (AMD EPYC).", "HSE06 band edges of a bulk crystal in our DFT code, 2 runs (2 to 6 atoms): 5 to 8 s each on 16 vCPUs (Intel Xeon).", "r²SCAN+rVV10 relaxation of a slab in our DFT code, 3 runs (40 to 112 atoms): 61 to 267 s each on 16 vCPUs (Intel Xeon).", "r²SCAN+rVV10 single point of a slab in our DFT code, 3 runs (40 to 112 atoms): 20 to 76 s each on 16 vCPUs (AMD EPYC, Intel Xeon)."]}